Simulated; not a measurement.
{"series": "Single impacts of Xe at 25 eV on bare Mo(110), along the normal", "what_changes": "the aim", "about": "These values are gathered from the members' own records, and the series may have further members that aren't given here. A pair of members is compared in the methods that have both. The methods disagree on it if two put it in opposite orders, each by more than any stated margin, and it's otherwise too close to tell if one is within that margin. Signs are counted likewise. A percentage is null where the mean size is within the margin. Agreement between methods doesn't show that they're right.", "quantities": [{"quantity": "the share of its energy that the projectile takes away, in %", "methods_and_checks": ["Each value is from one trajectory of a neutral atom into a slab at rest, by Born–Oppenheimer dynamics in VASP in the functional that is named. In r²SCAN this method passed our check against measured scattering and trapping of noble gases on Pt and W, which doesn't test damage or sputtering. The periodic cells are small, which can change what leaves and the damage. Such cells were tested against much larger ones with Ar, on a learned potential. Where either cell lost an atom off its top, both lost as many in about 70%. The counts of broken bonds differed by 28% of their mean. Bonds are judged by distance."], "members": [{"member": "a point 0.1 Å from the highest Mo atom", "note": "In r²SCAN: The Xe is reflected, and keeps 4.71 eV (18.8% of its energy). Nothing else leaves within 565 fs. No bond is left broken or new. Its own record lists a doubt.", "r²SCAN": 18.8}, {"member": "point 1 of an evenly scattered sequence", "note": "In r²SCAN: The Xe is reflected, and keeps 1.88 eV (7.5% of its energy). Nothing else leaves within 482 fs. No bond is left broken or new.", "r²SCAN": 7.5}]}, {"quantity": "the projectile's greatest depth beneath the host's highest atom, in Å", "methods_and_checks": ["Each value is from one trajectory of a neutral atom into a slab at rest, by Born–Oppenheimer dynamics in VASP in the functional that is named. In r²SCAN this method passed our check against measured scattering and trapping of noble gases on Pt and W, which doesn't test damage or sputtering."], "members": [{"member": "a point 0.1 Å from the highest Mo atom", "note": "Its own record lists a doubt.", "r²SCAN": -1.34}, {"member": "point 1 of an evenly scattered sequence", "r²SCAN": -0.96}]}, {"quantity": "the greatest kinetic energy of any of the slab's atoms, in eV", "methods_and_checks": ["Each value is from one trajectory of a neutral atom into a slab at rest, by Born–Oppenheimer dynamics in VASP in the functional that is named. In r²SCAN this method passed our check against measured scattering and trapping of noble gases on Pt and W, which doesn't test damage or sputtering."], "members": [{"member": "a point 0.1 Å from the highest Mo atom", "note": "Its own record lists a doubt.", "r²SCAN": 16.54}, {"member": "point 1 of an evenly scattered sequence", "r²SCAN": 11.58}]}, {"quantity": "the potential energy at the step with the greatest force on the projectile, in eV", "methods_and_checks": ["Single points in VASP on structures from one r²SCAN trajectory for each member, counted from the slab at rest and the projectile far away. All the methods share those structures, and what an impact leaves is partly chance, so their agreement doesn't make a jump between members a trend. No such energy has been checked against a measurement."], "members": [{"member": "a point 0.1 Å from the highest Mo atom", "note": "Its own record lists a doubt.", "r²SCAN": 12.04, "r²SCAN+rVV10": 11.71, "PBEsol": 11.03, "RPBE": 12.59}, {"member": "point 1 of an evenly scattered sequence", "r²SCAN": 10.34, "r²SCAN+rVV10": 10.0, "PBEsol": 9.28, "RPBE": 11.02}], "agreement": {"margin": 0.2, "all methods": {"on_each_member's_sign": {"agree": 2, "disagree": 0}, "on_each_pair's_order": {"agree": 1, "disagree": 0}}, "r²SCAN+rVV10 against r²SCAN": {"on_each_member's_sign": {"agree": 2, "disagree": 0}, "on_each_pair's_order": {"agree": 1, "disagree": 0}, "mean_difference": -0.335, "mean_absolute_difference_as_percent_of_the_mean_size": 3.0, "mean_absolute_difference_in_changes_between_members_as_percent_of_their_mean_size": 0.6}, "PBEsol against r²SCAN": {"on_each_member's_sign": {"agree": 2, "disagree": 0}, "on_each_pair's_order": {"agree": 1, "disagree": 0}, "mean_difference": -1.04, "mean_absolute_difference_as_percent_of_the_mean_size": 9.2, "mean_absolute_difference_in_changes_between_members_as_percent_of_their_mean_size": 2.9}, "RPBE against r²SCAN": {"on_each_member's_sign": {"agree": 2, "disagree": 0}, "on_each_pair's_order": {"agree": 1, "disagree": 0}, "mean_difference": 0.615, "mean_absolute_difference_as_percent_of_the_mean_size": 5.5, "mean_absolute_difference_in_changes_between_members_as_percent_of_their_mean_size": 7.6}}}]}